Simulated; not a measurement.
{"series": "The 180° wall on (10-10), the zigzag inversion boundary IDB*, in GaN with about 8% of its Ga replaced, in arrangement 1", "what_changes": "the guests", "about": "These values are gathered from the members' own records, and the series may have further members that aren't given here. A pair of members is compared in the methods that have both. The methods disagree on it if two put it in opposite orders, each by more than any stated margin, and it's otherwise too close to tell if one is within that margin. Signs are counted likewise. A percentage is null where the mean size is within the margin. Agreement between methods doesn't show that they're right.", "quantities": [{"quantity": "the wall's energy, in mJ/m²", "methods_and_checks": ["Plane-wave PAW DFT at 0 K in the DFT code. The structures are r²SCAN+rVV10's, and the other methods are single points on those, scaled to their own lattices. No directly measured wall energy was found to check these against."], "members": [{"member": "B", "r²SCAN+rVV10": 342.0, "r²SCAN": 320.0, "PBEsol": 320.0, "LDA": 352.0, "HSE06": 307.0}, {"member": "In", "r²SCAN+rVV10": 319.0, "r²SCAN": 300.0, "PBEsol": 297.0, "LDA": 324.0, "HSE06": 289.0}, {"member": "La", "r²SCAN+rVV10": 231.0, "r²SCAN": 215.0, "PBEsol": 211.0, "LDA": 231.0, "HSE06": 205.0}, {"member": "Y", "r²SCAN+rVV10": 261.0, "r²SCAN": 245.0, "PBEsol": 243.0, "LDA": 265.0, "HSE06": 234.0}], "agreement": {"margin": 10.0, "all methods": {"on_each_member's_sign": {"agree": 4, "disagree": 0}, "on_each_pair's_order": {"agree": 6, "disagree": 0}}, "r²SCAN against r²SCAN+rVV10": {"on_each_member's_sign": {"agree": 4, "disagree": 0}, "on_each_pair's_order": {"agree": 6, "disagree": 0}, "mean_difference": -18.2, "mean_absolute_difference_as_percent_of_the_mean_size": 6.3, "mean_absolute_difference_in_changes_between_members_as_percent_of_their_mean_size": 5.4}, "PBEsol against r²SCAN+rVV10": {"on_each_member's_sign": {"agree": 4, "disagree": 0}, "on_each_pair's_order": {"agree": 6, "disagree": 0}, "mean_difference": -20.5, "mean_absolute_difference_as_percent_of_the_mean_size": 7.1, "mean_absolute_difference_in_changes_between_members_as_percent_of_their_mean_size": 3.6}, "LDA against r²SCAN+rVV10": {"on_each_member's_sign": {"agree": 4, "disagree": 0}, "on_each_pair's_order": {"agree": 6, "disagree": 0}, "mean_difference": 4.75, "mean_absolute_difference_as_percent_of_the_mean_size": 1.6, "mean_absolute_difference_in_changes_between_members_as_percent_of_their_mean_size": 7.9}, "HSE06 against r²SCAN+rVV10": {"on_each_member's_sign": {"agree": 4, "disagree": 0}, "on_each_pair's_order": {"agree": 6, "disagree": 0}, "mean_difference": -29.5, "mean_absolute_difference_as_percent_of_the_mean_size": 10.2, "mean_absolute_difference_in_changes_between_members_as_percent_of_their_mean_size": 7.7}}}, {"quantity": "the mean barrier to one step of the wall, in mJ/m²", "methods_and_checks": ["Plane-wave PAW DFT at 0 K in the DFT code. The structures are r²SCAN+rVV10's, and the other methods are single points on those, scaled to their own lattices. These barriers are for a periodic cell, and none has been checked against a measurement. In AlN eight defects' effects on one changed by 100% of their mean size, on average, in a cell of twice the area. The wall was held flat, so that all the rows of atoms in one plane reverse together. A wall that moves row by row meets lower barriers."], "members": [{"member": "B", "r²SCAN+rVV10": 549.0, "r²SCAN": 542.0, "PBEsol": 526.0, "LDA": 562.0, "HSE06": 544.0}, {"member": "In", "r²SCAN+rVV10": 572.0, "r²SCAN": 566.0, "PBEsol": 546.0, "LDA": 582.0, "HSE06": 568.0}, {"member": "La", "r²SCAN+rVV10": 537.0, "r²SCAN": 532.0, "PBEsol": 503.0, "LDA": 537.0, "HSE06": 535.0}, {"member": "Y", "r²SCAN+rVV10": 524.0, "r²SCAN": 519.0, "PBEsol": 494.0, "LDA": 526.0, "HSE06": 521.0}], "agreement": {"margin": 10.0, "all methods": {"on_each_member's_sign": {"agree": 4, "disagree": 0}, "on_each_pair's_order": {"agree": 4, "disagree": 0, "too_close_to_tell": 2}}, "r²SCAN against r²SCAN+rVV10": {"on_each_member's_sign": {"agree": 4, "disagree": 0}, "on_each_pair's_order": {"agree": 5, "disagree": 0, "too_close_to_tell": 1}, "mean_difference": -5.75, "mean_absolute_difference_as_percent_of_the_mean_size": 1.1, "mean_absolute_difference_in_changes_between_members_as_percent_of_their_mean_size": 4.5}, "PBEsol against r²SCAN+rVV10": {"on_each_member's_sign": {"agree": 4, "disagree": 0}, "on_each_pair's_order": {"agree": 5, "disagree": 0, "too_close_to_tell": 1}, "mean_difference": -28.2, "mean_absolute_difference_as_percent_of_the_mean_size": 5.2, "mean_absolute_difference_in_changes_between_members_as_percent_of_their_mean_size": 23.7}, "LDA against r²SCAN+rVV10": {"on_each_member's_sign": {"agree": 4, "disagree": 0}, "on_each_pair's_order": {"agree": 6, "disagree": 0}, "mean_difference": 6.25, "mean_absolute_difference_as_percent_of_the_mean_size": 1.1, "mean_absolute_difference_in_changes_between_members_as_percent_of_their_mean_size": 30.1}, "HSE06 against r²SCAN+rVV10": {"on_each_member's_sign": {"agree": 4, "disagree": 0}, "on_each_pair's_order": {"agree": 5, "disagree": 0, "too_close_to_tell": 1}, "mean_difference": -3.5, "mean_absolute_difference_as_percent_of_the_mean_size": 0.6, "mean_absolute_difference_in_changes_between_members_as_percent_of_their_mean_size": 6.4}}}]}